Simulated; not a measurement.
{"formula": "La4NiSn3", "space_group": "Pmm2", "property": "Bader charges", "method": {"name": "r²SCAN, with Bader's analysis of the density", "program": "our DFT code", "known_error": "In our tests on over 100 crystals, our DFT code's and VASP's mean charges of an element differed by 0.01 e in the median, and by about 0.3 e at most, in perchlorates, where our DFT code's match a calculation with all the electrons."}, "notes": ["Sites are numbered by element in the order of the structure's list, and are given only where an element's atoms differ by 0.05 e or more.", "A Bader charge is not an oxidation state: in a salt it's usually smaller, and in an alloy it also counts how the atoms share the space.", "Our own script averages the atoms' charges, and gives any maximum of the density on a bond between two like atoms of a non-metal or metalloid to those atoms.", "Electrons between the atoms, as in an electride, count as an atom's unless the density has a maximum there.", "The values leave out spin–orbit coupling."], "caution": "The crystal's structure or ground state is in some doubt; see the notes after the results.", "values": {"mean_charges_e": {"La": 1.28, "Ni": -1.19, "Sn": -1.31}, "charges_of_unlike_sites_e": {"La1": 1.27, "La2": 1.3, "La3": 1.33, "La4": 1.21, "Sn1": -1.25, "Sn2": -1.38, "Sn3": -1.3}, "mean_basin_volumes_Å3": {"La": 26.7, "Ni": 26.2, "Sn": 36.5}}, "structure": {"cell": {"a": 4.526, "b": 4.626, "c": 11.571}, "sites": [["La", "1a", 0, 0, 0], ["La", "1b", 0, 0.5, 0.4576], ["La", "1c", 0.5, 0, 0.6957], ["La", "1d", 0.5, 0.5, 0.2044], ["Ni", "1a", 0, 0, 0.2732], ["Sn", "1b", 0, 0.5, 0.7512], ["Sn", "1c", 0.5, 0, 0.4041], ["Sn", "1d", 0.5, 0.5, 0.9249]], "relaxed_in": "r²SCAN", "starting_structure": "a guess, made by putting other elements into a known structure and scaling its cell"}, "ground_state": {"method": "r²SCAN", "program": "our DFT code", "energy_above_hull_meV_per_atom": 135, "magnetic_order": "ferrimagnetic", "kind_of_order_is_decided_in_this_method": false}, "notes_on_the_results": {"notes": ["The remaining notes are on the crystal's structure and ground state.", "The crystal's relaxation moved far from the starting structure.", "The magnetic order is undecided, since the lowest states are too close to rank with confidence. DFT often gives a metal weak moments that the real one lacks, so this one's may not be real."]}, "run_times": {"this_property": ["Our DFT code, r²SCAN single point with Bader charges (8 atoms, 384 k-points, spin-polarised): 2.7 min on 16 vCPUs (Intel Xeon)."]}}